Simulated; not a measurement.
{"formula": "La6Sb4O12Te3", "space_group": "Fd-3m", "property": "band gap", "method": {"name": "HSE06, without phonons or spin–orbit coupling, but for the values that name the coupling", "program": "dft", "known_error": "In our tests on 150 semiconductors to which it gave 1 to 4 eV, HSE06 missed the measured gap by 0.3 eV on average, and was up to about 1 eV too narrow in ionic ones."}, "notes": ["The change that spin–orbit coupling makes to the gap is from HSE06 made self-consistent with it."], "values": {"band_gap_eV": 1.12, "gap_type": "direct", "valence_top_at": "Γ", "conduction_bottom_at": "Γ", "least_direct_gap_eV": 1.12, "band_gap_with_spin_orbit_eV": 1.09, "least_direct_gap_with_spin_orbit_eV": 1.09}, "structure": {"origin_choice": 2, "cell": {"a": 15.726}, "sites": [["La", "48f", 0.3281, 0.125, 0.125], ["Sb", "32e", 0.2834, 0.2834, 0.2834], ["O", "96g", 0.0311, 0.0311, 0.8449], ["Te", "8a", 0.125, 0.125, 0.125], ["Te", "16d", 0.5, 0.5, 0.5]], "relaxed_in": "r²SCAN", "starting_structure": "a guess, made by putting other elements into another crystal's structure, and relaxing or resizing it with learned potentials"}, "ground_state": {"method": "r²SCAN", "program": "dft", "energy_above_hull_meV_per_atom": 0, "band_gap_eV": 0.82, "band_gap_with_spin_orbit_eV": 0.79, "magnetic_order": "none"}, "run_times": {"this_property": ["HSE06 single point (50 atoms, 2×2×2 k-mesh): 29 s on 32 vCPUs (Intel Xeon).", "HSE06+SOC single point (50 atoms, 2×2×2 k-mesh): 5.0 min on 32 vCPUs (Intel Xeon).", "Together these used 2.9 vCPU-hours."]}}